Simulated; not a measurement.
{"formula": "CrVS4", "space_group": "P-6m2", "property": "phonon spectrum", "method": {"name": "harmonic phonons by finite displacements in r²SCAN+rVV10", "program": "The DFT code for the forces and phonopy 4.13 for the interpolation, with our own scripts for the force constants and sums", "known_error": "In our tests on crystals that r²SCAN makes magnetic metals, the highest optical frequency at Γ, without any longitudinal shift, was typically 4% from the measured one and at worst 19% (12 crystals), but it gave a stable ferromagnet (hcp Co) a large imaginary mode in two programs."}, "notes": ["The force constants are from frozen waves at 8 distinct wavevectors, on a superlattice that is at least 10 Å across. The softest waves were calculated again with more k-points.", "In its magnetic state the force constants repeat in a cell 4 times the primitive one, in which modes are counted.", "The band gap in r²SCAN+rVV10 is too small for Born charges, so the LO–TO splitting is left out near Γ, and the top of each band of modes may be too low. So may the highest frequency, and any gap between the bands may be too wide or not be real.", "The modes are counted in a larger cell than the crystal's primitive one, and each wave holds several of the crystal's own. So Γ, the zone's boundary and a wave that doubles the cell are here the larger cell's, and no frequency counts as the crystal's value at one of those.", "The sums over the modes are given whether or not the crystal survives to each temperature, and leave out anharmonicity, thermal expansion and the spins' part.", "The forces are those of its calculated ferrimagnetic order at 0 K.", "The k-points can move a metal's low modes far: in our tests a denser mesh raised one by half in one metal, and made a large imaginary one real in another.", "An instability that the Fermi surface causes between the calculated wavevectors could be missed, as could a weak one to a uniform strain.", "The Debye temperature is that of a Debye spectrum with the same mean frequency, and can lie far from the usual one, which rests on the sound waves.", "Wavevectors q are in the reciprocal axes of the conventional cell.", "The remaining notes are on the crystal's structure and ground state.", "r²SCAN+rVV10 can choose the wrong magnetic order, or give one to a crystal that really has none."], "caution": "Some of these results are doubtful; see the notes after them.", "values": {"has_imaginary_modes": false, "highest_frequency_cm-1": 452, "dispersion_in_the_larger_cell_cm-1": {"(ζ, 0, 0)": {"ζ = 0": [0, 0, 0, 31, 31, 61, 152, 152, 160, 170, 171, 173, 175, 176, 179, 191, 199, 210, 210, 215, 215, 221, 233, 242, 242, 243, 244, 254, 266, 270, 276, 277, 281, 282, 294, 295, 295, 296, 304, 304, 304, 311, 311, 313, 319, 330, 340, 340, 352, 354, 354, 358, 359, 362, 362, 363, 364, 366, 367, 367, 372, 378, 391, 396, 396, 406, 414, 414, 414, 426, 450, 452], "ζ = 1/4*": [90, 90, 98, 98, 117, 119, 125, 125, 152, 152, 169, 169, 172, 174, 192, 194, 200, 200, 206, 207, 209, 209, 236, 236, 243, 243, 253, 253, 276, 276, 277, 277, 282, 282, 288, 288, 296, 296, 297, 297, 303, 304, 313, 313, 329, 329, 331, 331, 341, 341, 362, 362, 363, 363, 363, 364, 367, 367, 373, 374, 398, 398, 402, 402, 404, 404, 412, 412, 414, 414, 417, 417], "ζ = 1/2": [90, 90, 96, 96, 117, 117, 124, 124, 160, 160, 168, 168, 174, 174, 180, 180, 184, 184, 201, 201, 224, 224, 236, 236, 253, 253, 258, 258, 263, 263, 270, 270, 276, 276, 286, 286, 294, 294, 303, 303, 313, 313, 327, 327, 329, 329, 331, 331, 352, 352, 354, 354, 359, 359, 362, 362, 372, 372, 378, 378, 402, 402, 403, 403, 404, 404, 412, 412, 417, 417, 425, 425]}, "(ζ, ζ, 0)": {"ζ = 0": [0, 0, 0, 31, 31, 61, 152, 152, 160, 170, 171, 173, 175, 176, 179, 191, 199, 210, 210, 215, 215, 221, 233, 242, 242, 243, 244, 254, 266, 270, 276, 277, 281, 282, 294, 295, 295, 296, 304, 304, 304, 311, 311, 313, 319, 330, 340, 340, 352, 354, 354, 358, 359, 362, 362, 363, 364, 366, 367, 367, 372, 378, 391, 396, 396, 406, 414, 414, 414, 426, 450, 452], "ζ = 1/3*": [44, 63, 74, 82, 102, 107, 114, 122, 140, 151, 164, 173, 177, 180, 189, 192, 202, 205, 213, 218, 223, 224, 225, 241, 248, 249, 255, 256, 260, 262, 276, 280, 282, 283, 284, 286, 291, 293, 298, 299, 301, 302, 309, 318, 322, 323, 329, 342, 346, 347, 354, 359, 360, 362, 363, 364, 365, 371, 372, 374, 388, 396, 396, 401, 404, 405, 408, 409, 417, 417, 434, 437], "ζ = 1/2": [90, 90, 96, 96, 117, 117, 124, 124, 160, 160, 168, 168, 174, 174, 180, 180, 184, 184, 201, 201, 224, 224, 236, 236, 253, 253, 258, 258, 263, 263, 270, 270, 276, 276, 286, 286, 294, 294, 303, 303, 313, 313, 327, 327, 329, 329, 331, 331, 352, 352, 354, 354, 359, 359, 362, 362, 372, 372, 378, 378, 402, 402, 403, 403, 404, 404, 412, 412, 417, 417, 425, 425]}, "(0, 0, ζ)": {"ζ = 0": [0, 0, 0, 31, 31, 61, 152, 152, 160, 170, 171, 173, 175, 176, 179, 191, 199, 210, 210, 215, 215, 221, 233, 242, 242, 243, 244, 254, 266, 270, 276, 277, 281, 282, 294, 295, 295, 296, 304, 304, 304, 311, 311, 313, 319, 330, 340, 340, 352, 354, 354, 358, 359, 362, 362, 363, 364, 366, 367, 367, 372, 378, 391, 396, 396, 406, 414, 414, 414, 426, 450, 452], "ζ = 1/4*": [12, 12, 23, 29, 29, 56, 152, 152, 161, 170, 171, 173, 175, 176, 179, 191, 199, 210, 210, 215, 215, 221, 233, 242, 242, 243, 244, 254, 266, 270, 276, 277, 280, 281, 294, 296, 296, 297, 303, 303, 303, 311, 311, 314, 319, 330, 340, 340, 352, 354, 354, 358, 359, 362, 362, 363, 364, 366, 367, 367, 372, 378, 390, 396, 396, 406, 414, 414, 414, 426, 450, 452], "ζ = 1/2": [22, 22, 22, 22, 42, 43, 152, 153, 162, 171, 171, 172, 175, 175, 179, 191, 199, 210, 210, 215, 215, 221, 233, 242, 242, 243, 244, 254, 266, 270, 277, 279, 280, 280, 294, 298, 298, 299, 301, 301, 302, 311, 311, 314, 319, 330, 340, 340, 352, 354, 354, 358, 359, 362, 362, 364, 364, 366, 367, 367, 372, 378, 390, 396, 396, 406, 414, 414, 414, 426, 450, 452]}}, "density_of_states": {"bin_width_cm-1": 25, "percent_of_modes": [0, 1, 2, 2, 3, 4, 7, 5, 5, 5, 9, 9, 9, 5, 15, 6, 10, 2, 0]}, "mean_frequency_cm-1": 279, "mean_frequency_by_element_cm-1": {"Cr": 276, "V": 278, "S": 280}, "debye_temperature_of_the_mean_frequency_K": 536, "widest_gap_cm-1": 0, "zero_point_energy_meV_per_atom": 51.9, "vibrational_free_energy_meV_per_atom": {"50 K": 52, "100 K": 50, "200 K": 41, "298 K": 23, "600 K": -73, "1000 K": -257}, "vibrational_entropy_J_per_K_mol_atoms": {"50 K": 1.1, "100 K": 4.6, "200 K": 13.9, "298 K": 21.7, "600 K": 37.7, "1000 K": 50.1}, "isochoric_heat_capacity_J_per_K_mol_atoms": {"50 K": 2.4, "100 K": 8.7, "200 K": 17.8, "298 K": 21.2, "600 K": 23.9, "1000 K": 24.6}, "isochoric_specific_heat_at_298_K_J_per_g_K": 0.551, "mean_on_site_force_constant_N_per_m": {"Cr": 275, "V": 272, "S": 164}, "rms_displacement_along_one_axis_at_298_K_Å": {"Cr": 0.077, "V": 0.078, "S": 0.085}, "rms_displacement_along_one_axis_at_0_K_Å": {"Cr": 0.04, "V": 0.04, "S": 0.048}, "rms_displacement_by_axis_at_298_K_Å": {"Cr": {"c": 0.09, "perpendicular to c": 0.07}, "V": {"c": 0.098, "perpendicular to c": 0.066}, "S": {"c": 0.092, "perpendicular to c": 0.081}}}, "structure": {"cell": {"a": 3.147, "c": 12.162}, "sites": [["Cr", "1a", 0, 0, 0], ["V", "1d", "1/3", "2/3", 0.5], ["S", "2g", 0, 0, 0.3777], ["S", "2h", "1/3", "2/3", 0.1188]], "relaxed_in": "r²SCAN+rVV10", "starting_structure": "a guess, made by putting other elements into another crystal's structure, and relaxing or resizing it with learned potentials"}, "ground_state": {"method": "r²SCAN+rVV10", "program": "dft", "energy_above_hull_meV_per_atom": 103, "magnetic_order": "ferrimagnetic"}, "notes_on_the_results": {"notes": ["With so small a gap the electrons are smeared by 0.15 eV, as a metal's are, which can put some of them across it.", "At Γ the optical modes are at 31, 31, 61, 152, 152, 160, 170, 171, 173, 175, 176, 179, 191, 199, 210, 210, 215, 215, 221, 233, 242, 243, 243, 244, 254, 266, 270, 276, 277, 281, 282, 294, 295, 295, 296, 304, 304, 304, 311, 311, 313, 319, 330, 340, 340, 352, 354, 354, 358, 359, 362, 362, 363, 364, 366, 367, 367, 372, 378, 391, 396, 396, 406, 414, 414, 414, 426, 450 and 452 cm⁻¹.", "On the zone's boundary, where a wave doubles the cell, the lowest mode at each point is 22 cm⁻¹ at q = (0, 0, 1/2), 74 cm⁻¹ at q = (1/8, 1/8, 0), 74 cm⁻¹ at q = (1/8, 1/8, 1/2), 90 cm⁻¹ at q = (1/4, 0, 0), 90 cm⁻¹ at q = (1/4, 0, 1/2), 119 cm⁻¹ at q = (1/4, 1/8, 0) and 120 cm⁻¹ at q = (1/4, 1/8, 1/2). The softest has 55% of its kinetic energy on S and 45% on Cr, and moves the atoms mostly perpendicular to c.", "The spectrum has no gap wider than 6 cm⁻¹.", "The displacements are rough, since they rest on long waves that slide layers, chains or molecules past one another.", "It's calculated as a metal, without LO–TO splitting, so if the real crystal has a gap, the top of each band of modes may be too low.", "The dispersion's lines are in the reciprocal axes of the conventional cell, and run from Γ up to the wave that doubles the cell in which modes are counted, so each point also has the modes that are folded onto it. A point with * is interpolated, which is least sure for the lowest branches, and can make a real mode imaginary. The moments make some equivalent directions unlike. Each line is only one of those, and its indices don't say which. Without the LO–TO splitting, its longitudinal modes may be too low at ζ = 0, and any interpolated point is less sure.", "The remaining notes are on the crystal's structure and ground state.", "The crystal's relaxation began in space group P3m1 with 6 atoms in the primitive cell, and ended within 0.03 Å of the higher symmetry of space group P-6m2.", "In its magnetic order, a distortion strains the crystal by up to 0.2% and shifts atoms by up to 0.01 Å, which is averaged out in the structure that is given.", "Calculated moments can open a gap as narrow as this crystal's in one that is really a metal, as r²SCAN's do in TaSe₂, though a real gap may also be wider."]}, "run_times": {"this_property": ["r²SCAN+rVV10 single point, 194 runs (spin-polarised): from 46 s (24 atoms, 128 k-points) to 13 min (48 atoms, 192 k-points) on 16 vCPUs (AMD EPYC), summing to 8.5 h.", "phonopy, phonon spectrum and thermal properties from given force constants (24 atoms): 2 s on 4 vCPUs (AMD EPYC).", "phonopy, phonon density of states from given force constants (24 atoms): 2 s on 4 vCPUs (AMD EPYC).", "phonopy, phonon dispersion from given force constants (24 atoms): 2 s on 4 vCPUs (AMD EPYC).", "Together these used 136 vCPU-hours."]}}